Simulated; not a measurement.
{"formula": "Sr4PdTi3O12", "space_group": "P-1", "property": "elastic stiffness", "method": {"name": "r²SCAN, from the stresses under small strains with the atoms relaxed, at 0 K", "program": "dft", "known_error": "In our tests of r²SCAN on semiconductors and insulators without moments, the bulk modulus was typically 6% from the measured one (167 crystals), and the shear modulus 4%, mostly too high (57)."}, "notes": ["The remaining notes are on the crystal's structure and ground state.", "In our tests on compounds of Rh, Ir, Pd, Pt or Au with oxygen or a halogen, the gap in r²SCAN was typically 30 to 50% narrower than HSE06's, which may itself be too wide."], "caution": "Some of these results are doubtful; see the notes after them.", "structure": {"cell": {"a": 5.515, "b": 5.515, "c": 7.85, "alpha": 90, "beta": 90.06, "gamma": 90}, "sites": [["Sr", "2i", 0.0004, 0.4999, 0.7481], ["Sr", "2i", 0.4995, 0.9997, 0.2519], ["Pd", "1a", 0, 0, 0], ["Ti", "1b", 0, 0, 0.5], ["Ti", "1e", 0.5, 0.5, 0], ["Ti", "1h", 0.5, 0.5, 0.5], ["O", "2i", -0.0001, 0.9955, 0.2528], ["O", "2i", 0.2205, 0.2853, 0.002], ["O", "2i", 0.2339, 0.7337, 0.5018], ["O", "2i", 0.2663, 0.2339, 0.4982], ["O", "2i", 0.2853, 0.7795, 0.9979], ["O", "2i", 0.5, 0.4963, 0.7497]], "relaxed_in": "r²SCAN", "starting_structure": "a guess, made by putting other elements into another crystal's structure, and relaxing or resizing it with learned potentials"}, "values": {"bulk_modulus_GPa": null, "shear_modulus_GPa": null, "young_modulus_GPa": null, "poisson_ratio": null, "elastically_stable": null, "elastic_constants_GPa": null, "density_g_per_cm3": 5.51}, "ground_state": {"method": "r²SCAN", "program": "dft", "energy_above_hull_meV_per_atom": 0, "magnetic_order": "none"}, "notes_on_the_results": {"notes": ["Two cells with opposite strains lie on average 0.10 meV per atom lower than they would if their stress were linear in the strain, so the stresses give no reliable elastic constants. That happens where the structure is a shallow saddle at 0 K, so that a small strain of either sign tips its atoms off their places.", "A linear fit to the stresses all the same gives, in GPa, C₁₁ = 301, C₁₂ = 103, C₁₃ = 132, C₂₂ = 300, C₂₃ = 145, C₃₃ = 293, C₄₄ = 75.6, C₅₅ = 75.5, C₆₆ = 102, C₁₄ = −6.5, C₁₅ = −0.3, C₁₆ = −4.6, C₂₄ = 0.6, C₂₅ = 6.7, C₂₆ = 5.0, C₃₄ = −2.6, C₃₅ = −7.9, C₃₆ = 3.8, C₄₅ = 0.0, C₄₆ = 12.2, C₅₆ = 0.4 (atoms relaxed under strains of about 1%, x along a and y in the plane of a and b). Hill's mean of those gives a bulk modulus of 183 GPa and a shear modulus of 83.3 GPa. These numbers may be far off, and don't count as results.", "The remaining notes are on the crystal's structure and ground state.", "The crystal's structure is within 0.1 Å of space group P4/m."]}, "run_times": {"this_property": ["r²SCAN relaxation in a fixed cell for the elastic constants, 13 runs (20 atoms, 72 k-points): from 15 s (2 steps) to 63 s (9 steps) on 16 vCPUs, summing to 6.0 min."]}}